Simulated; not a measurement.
{"formula": "V11Ir", "space_group": "Immm", "property": "Bader charges", "method": {"name": "r²SCAN, with Bader's analysis of the density", "program": "our DFT code", "known_error": "In our tests on over 100 crystals, our DFT code's and VASP's mean charges of an element differed by 0.01 e in the median, and by about 0.3 e at most, in perchlorates, where our DFT code's match a calculation with all the electrons."}, "notes": ["Sites are numbered by element in the order of the structure's list, and are given only where an element's atoms differ by 0.05 e or more.", "A Bader charge is not an oxidation state: in a salt it's usually smaller, and in an alloy it also counts how the atoms share the space.", "Our own script averages the atoms' charges, and gives any maximum of the density on a bond between two like atoms of a non-metal or metalloid to those atoms.", "Electrons between the atoms, as in an electride, count as an atom's unless the density has a maximum there.", "The values leave out spin–orbit coupling."], "values": {"mean_charges_e": {"V": 0.21, "Ir": -2.29}, "charges_of_unlike_sites_e": {"V1": 0.21, "V2": 0.37, "V3": 0.16, "V4": 0.06, "V5": 0.23}, "mean_basin_volumes_Å3": {"V": 12.4, "Ir": 22.4}}, "structure": {"cell": {"a": 4.243, "b": 5.963, "c": 12.542}, "sites": [["V", "2a", 0, 0, 0], ["V", "4h", 0, 0.2542, 0.5], ["V", "4i", 0, 0, 0.3315], ["V", "4j", 0.5, 0, 0.1653], ["V", "8l", 0, 0.2477, 0.1682], ["Ir", "2d", 0.5, 0, 0.5]], "relaxed_in": "r²SCAN", "starting_structure": "a guess, made by putting other elements into another crystal's structure, and relaxing or resizing it with learned potentials"}, "ground_state": {"method": "r²SCAN", "program": "our DFT code", "energy_above_hull_meV_per_atom": 0, "magnetic_order": "none"}, "run_times": {"this_property": ["Our DFT code, r²SCAN single point with Bader charges (12 atoms, 540 k-points): 57 s on 4 vCPUs (AMD EPYC)."]}}